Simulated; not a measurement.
{"formula": "Cs6UO6", "space_group": "R-3", "property": "Bader charges", "method": {"name": "r²SCAN+rVV10, with Bader's analysis of the density", "program": "our DFT code", "known_error": "In our tests on over 100 crystals, our DFT code's and VASP's mean charges of an element differed by 0.01 e in the median, and by about 0.3 e at most, in perchlorates, where our DFT code's match a calculation with all the electrons."}, "notes": ["A Bader charge is not an oxidation state: in a salt it's usually smaller, and in an alloy it also counts how the atoms share the space.", "Our own script averages the atoms' charges, and gives any maximum of the density on a bond between two like atoms of a non-metal or metalloid to those atoms.", "The values leave out spin–orbit coupling.", "The remaining notes are on the crystal's structure and ground state.", "Where empty 5f levels set the gap, that in r²SCAN+rVV10 can be far narrower than a hybrid functional's, and we haven't tested it against measurement.", "With spin–orbit coupling a gap in r²SCAN+rVV10 is usually too narrow, so it needn't be nearer the real one than the gap without."], "values": {"mean_charges_e": {"Cs": 0.79, "U": 2.89, "O": -1.27}, "mean_basin_volumes_Å3": {"Cs": 34.1, "U": 14.5, "O": 16.0}}, "structure": {"cell": {"a": 10.618, "c": 9.677}, "sites": [["Cs", "18f", 0.0454, 0.2443, 0.6669], ["U", "3a", 0, 0, 0], ["O", "18f", 0.0292, 0.1752, 0.1251]], "relaxed_in": "r²SCAN+rVV10", "starting_structure": "a guess, made by putting other elements into another crystal's structure, and relaxing or resizing it with learned potentials"}, "ground_state": {"method": "r²SCAN+rVV10", "program": "our DFT code", "energy_above_hull_meV_per_atom": 0, "magnetic_order": "none"}, "run_times": {"this_property": ["Our DFT code, r²SCAN+rVV10 single point with Bader charges (13 atoms, 144 k-points): 14 s on 16 vCPUs (Intel Xeon)."]}}